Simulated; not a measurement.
{"series": "Diffusion of Ta in place of Al, with one Al vacancy, along grain boundaries of CoAl (CsCl type)", "what_changes": "the boundary", "about": "These values are gathered from the members' own records, and the series may have further members that aren't given here. A pair of members is compared in the methods that have both. The methods disagree on it if two put it in opposite orders, each by more than any stated margin, and it's otherwise too close to tell if one is within that margin. Signs are counted likewise. A percentage is null where the mean size is within the margin. Agreement between methods doesn't show that they're right.", "quantities": [{"quantity": "migration barrier in the easiest direction, in eV", "methods_and_checks": ["Each migration barrier counts from the lowest state in its own cell, so a boundary that binds the mover can have a higher one than the crystal and still carry more. A migration barrier leaves out the cost of forming the defect. Antisites weren't sought beside a guest, while one of the host's own defects stands for any small group that was found with that atom less or more. Too few measurements could be compared to pass or fail our migration barriers in conducting compounds. The mean error of r²SCAN was 1.56 eV for 3 loosely measured activation energies of guests in films of TiN (205% of their size, with all of ours too high). Such measurements disagree widely, and a film may have open gaps between its grains."], "members": [{"member": "Σ3 (112)[1-10] symmetric tilt boundary"}, {"member": "Σ5 (310)[001] symmetric tilt boundary"}]}, {"quantity": "segregation energy of the lowest state, in eV (negative where it's bound)", "methods_and_checks": ["Each migration barrier counts from the lowest state in its own cell, so a boundary that binds the mover can have a higher one than the crystal and still carry more. A migration barrier leaves out the cost of forming the defect. Antisites weren't sought beside a guest, while one of the host's own defects stands for any small group that was found with that atom less or more. Too few measurements could be compared to pass or fail our migration barriers in conducting compounds. The mean error of r²SCAN was 1.56 eV for 3 loosely measured activation energies of guests in films of TiN (205% of their size, with all of ours too high). Such measurements disagree widely, and a film may have open gaps between its grains. "], "members": [{"member": "Σ3 (112)[1-10] symmetric tilt boundary"}, {"member": "Σ5 (310)[001] symmetric tilt boundary"}]}, {"quantity": "migration barrier in the easiest direction less the perfect crystal's, in eV", "methods_and_checks": ["Each migration barrier counts from the lowest state in its own cell, so a boundary that binds the mover can have a higher one than the crystal and still carry more. A migration barrier leaves out the cost of forming the defect. Antisites weren't sought beside a guest, while one of the host's own defects stands for any small group that was found with that atom less or more. Too few measurements could be compared to pass or fail our migration barriers in conducting compounds. The mean error of r²SCAN was 1.56 eV for 3 loosely measured activation energies of guests in films of TiN (205% of their size, with all of ours too high). Such measurements disagree widely, and a film may have open gaps between its grains."], "members": [{"member": "Σ3 (112)[1-10] symmetric tilt boundary"}, {"member": "Σ5 (310)[001] symmetric tilt boundary"}]}, {"quantity": "activation energy of that mover's dilute flux in the easiest direction less the perfect crystal's, in eV (with the segregation energy counted)", "methods_and_checks": ["Each migration barrier counts from the lowest state in its own cell, so a boundary that binds the mover can have a higher one than the crystal and still carry more. A migration barrier leaves out the cost of forming the defect. Antisites weren't sought beside a guest, while one of the host's own defects stands for any small group that was found with that atom less or more. Too few measurements could be compared to pass or fail our migration barriers in conducting compounds. The mean error of r²SCAN was 1.56 eV for 3 loosely measured activation energies of guests in films of TiN (205% of their size, with all of ours too high). Such measurements disagree widely, and a film may have open gaps between its grains. "], "members": [{"member": "Σ3 (112)[1-10] symmetric tilt boundary"}, {"member": "Σ5 (310)[001] symmetric tilt boundary"}]}]}